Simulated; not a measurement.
{"what": "One Ar atom of 50 eV hits Si(100)-(2×1), with one Br on each dimer atom, along the normal, as an ion from a plasma would", "aimed_at": "point 1 of an evenly scattered sequence", "series": "Other records change one of the energy, the projectile, the angle, the aim and the surface.", "method": "Born–Oppenheimer dynamics on r²SCAN forces from plane-wave PAW DFT in VASP, at a cutoff of 400 eV, with the PAW files Si_GW, H_GW, Br_GW and Ar_GW, the Γ point, Gaussian smearing of 0.08 eV and no dipole correction. Our script moved the atoms by velocity Verlet, with a varying time step. The slab was relaxed in r²SCAN, to forces of 0.04 eV/Å, and starts at rest, with no thermal or zero-point motion. The Ar arrives as a neutral atom with 50 eV far from the surface, and stands for an ion that has been neutralised on its way in. The atoms at the slab's back are on weak springs, with friction and a mass of at least 16 daltons, so that they take up the shock as a deep solid would. Atoms over 6.1 Å to the side of the first contact have a weaker friction, which takes up what would have spread sideways, unless the projectile has touched them or they're off their sites. Spin-polarised states are tried as atoms come loose. They're also tried every 70 steps while a bond is broken. If a trial's state is lower, and the atom or group that gains the moment is loose, that gets the difference back as motion, having been pulled back by too high a state. Otherwise the difference is lost. Whatever comes clear of the slab is taken out of the cell, and its energy is corrected for the rest of its way by calculating it and the slab apart. The run ends 60 fs after the last atom had 1 eV or was on its way out, or at a limit of time or steps. It goes on for up to 510 fs after the hardest collision while a halogen, or a projectile heavier than He, is driven in and most of the energy is potential, since it may then rebound. If a bond has changed, an atom other than H is over 2 Å from its place, or the slab has gained or lost an atom, it's then relaxed with its back held, which is a sudden quench.", "surface": "The slab was cut from the bulk crystal, with 7 atomic layers and an H-capped back. The lowest 2 layers and their H are held. For this impact it was repeated sideways, to 2 times the area and thickened by 2.7 Å of its crystal. The cell is Si₁₄₄Br₁₆H₃₂, over 236 Å², and 13.7 Å thick. Here only 64 atoms count as its back, and the rest are free.", "known_errors": "This is one trajectory, and no yield or mean. The first collision changes smoothly with the aim and the energy, but what leaves and what damage stays can change wholly with a shift of a few tenths of an Å, as a real surface's vibrations would bring. The surface is undamaged, where one under a plasma is soon disordered. The electrons stay in their ground state, so an ion's neutralisation energy and any heating of the electrons are left out. Along the part of its path that lies no more than 1 Å outside the slab, Lindhard and Scharff's formula puts the projectile's loss to them at 1.9 eV (4% of its energy), which is only a rough guide for so slow an atom. The usual cells' sizes and frictions were tested with the learned potential NEP89 and a ZBL repulsion, on 780 impacts of Ar at 25 to 75 eV on 13 surfaces, against cells of about 800 to 1,500 atoms, which for the amorphous ones were wider but no deeper. The projectile's fate was the same in 97%, and the energy that it kept differed by a mean 0.4% of the impact's. Where either cell lost an atom off its top, both lost as many in about 70%. The counts of broken bonds differed by 28% of their mean. This sort of impact hasn't been checked against measurements.", "depths": "Depths count down from the host's top, which is the highest atom of its own elements in the slab at rest, outside any loose molecule, and are negative above that. Bonds are judged by distance.", "first_atoms_near_the_line_of_flight_in_r²SCAN": [{"atom": "Br", "depth_Å": -2.1, "off_the_line_by_Å": 0.93, "bonded_to": "1 Si", "its_shortest_bond_Å": 2.22, "Bader_charge_e": -0.65}, {"atom": "Si", "depth_Å": 0.0, "off_the_line_by_Å": 0.7, "bonded_to": "3 Si and 1 Br", "its_shortest_bond_Å": 2.22, "Bader_charge_e": 0.69}, {"atom": "Si", "depth_Å": 1.2, "off_the_line_by_Å": 1.33, "bonded_to": "4 Si", "its_shortest_bond_Å": 2.35}, {"atom": "Si", "depth_Å": 2.69, "off_the_line_by_Å": 1.8, "bonded_to": "4 Si", "its_shortest_bond_Å": 2.33}], "outcome_in_r²SCAN": "The Ar is reflected, and keeps 1.61 eV (3.2% of its energy). Knocked off the top: Br. Once relaxed, atoms of the slab that have moved by over 1 Å: 1 Br (it began 2.1 Å above the host's top). The furthest move is 6.00 Å. Bonds between its remaining atoms that are broken: 1 Si–Br. New ones: 1 Si–Br (2.52 Å).", "the_trajectory_in_r²SCAN": {"fs": 552, "steps": 224, "the_projectile's_greatest_depth_Å": -0.45, "its_closest_approaches_Å": {"Br": 1.5, "Si": 1.58}, "falls_to_a_lower_electronic_state": ["0.15 eV at 95 fs"], "what_came_clear": [{"what": "Br", "through": "the top", "clear_after_fs": 243, "from_depths_Å": [-2.1], "kinetic_energy_far_away_eV": 5.96, "degrees_from_the_normal": 53, "cost_of_the_rest_of_its_way_when_taken_out_eV": 0.52}, {"what": "Ar", "through": "the top", "clear_after_fs": 264, "kinetic_energy_far_away_eV": 1.61, "degrees_from_the_normal": 21, "turned_by_degrees": 159, "cost_of_the_rest_of_its_way_when_taken_out_eV": 0.02}], "greatest_kinetic_energy_of_one_of_the_slab's_atoms_eV": {"Si": {"in_the_trajectory": 7.72, "from_a_head-on_collision_of_two_free_atoms": 48.48}, "Br": {"in_the_trajectory": 18.78, "from_a_head-on_collision_of_two_free_atoms": 44.44}}, "where_the_energy_is_at_the_end_eV": {"the_motion_of_all_that_left": 7.57, "the_motion_of_all_that_stayed": 10.09, "potential_energy": 15.09, "taken_up_by_friction": 17.21, "lost_in_changes_of_electronic_state": 0.19, "lost_by_the_total's_error": -0.16}, "some_steps": {"columns": ["fs", "the projectile's depth, Å", "its kinetic energy, eV", "its nearest atom, Å", "the slab's kinetic energy, eV", "the potential energy, eV"], "rows": [[0.8, -5.82, 50.02, "Br 3.84", 0.0, -0.01], [5.0, -5.17, 49.97, "Br 3.21", 0.0, 0.04], [9.2, -4.52, 49.28, "Br 2.59", 0.0, 0.73], [13.5, -3.87, 44.95, "Br 2.01", 0.07, 5.0], [18.2, -3.24, 29.65, "Br 1.56", 1.7, 18.74], [20.4, -3.0, 22.53, "Br 1.50", 5.1, 22.55], [24.2, -2.7, 22.65, "Br 1.69", 13.17, 14.16], [30.1, -2.35, 27.79, "Br 2.42", 18.95, 3.24], [47.4, -1.43, 20.27, "Si 2.05", 19.01, 10.81], [105.5, -0.59, 0.54, "Si 2.44", 24.54, 24.69], [183.4, -2.04, 1.45, "Br 2.89", 16.54, 29.61], [255.1, -3.85, 1.63, "Br 4.04", 12.26, 24.68], [297.1, null, null, null, 10.58, 24.8], [549.1, null, null, null, 9.72, 15.6]]}}, "the_hardest_collision": {"about": "The step with the greatest force on the projectile, before anything had left. Its potential energy counts from the slab at rest and the projectile far away, and is a single point in each method on r²SCAN's structures. ", "fs": 20.4, "depth_Å": -3.0, "nearest_atom": "Br", "distance_Å": 1.5, "r²SCAN_force_eV_per_Å": 61.8, "the_projectile's_kinetic_energy_eV": 22.53, "potential_energy_eV": {"r²SCAN": 22.55, "r²SCAN+rVV10": 22.38, "PBEsol": 21.35, "RPBE": 22.67}, "the_methods'_spread": "1.32 eV, which is 3% of the impact's energy"}, "afterwards": {"about": "The slab was relaxed in r²SCAN to forces of 0.06 eV/Å, which can leave a few tenths of an eV of strain. The lasting energy is that of this slab, and of each atom or group that was taken out, relaxed and at rest, over the untouched slab's and the free projectile's. The other methods' are single points on r²SCAN's structures. One k-point couples the damage to its periodic images, so each method's value includes +0.09 eV, by which a shifted 2×2 mesh changes r²SCAN's on the same structures.", "lasting_energy_eV (negative is downhill)": {"r²SCAN": 6.33, "r²SCAN+rVV10": 6.41, "PBEsol": 6.01, "RPBE": 5.98}, "methods_on_its_sign": "they agree", "starting_places_with_no_like_atom_within_1_Å": "2 Br", "net_moment_before_and_after_μB": [0.0, 1.0], "the_furthest_moves_of_over_1_Å": ["Br from 0.93 0.06 2.10 to 6.17 2.74 0.95"]}, "starting_structure": {"about": "36 atoms at and beneath the first contact, relaxed in r²SCAN. All places are in Cartesian Å, with x and y from the aim, and z from the host's top. The line of flight crosses x = y = 0 at z = 4.09.", "cell": [[10.872, 10.872, 0.0], [-10.872, 10.872, 0.0], [0.0, 0.0, 27.7]], "r²SCAN_gap_on_these_k-points_eV": 1.2, "atoms": ["Br 0.93 0.06 2.10", "Br -1.79 -2.66 2.10", "Br -1.81 2.79 2.10", "Br 3.63 -2.65 2.10", "Br -4.53 0.07 2.10", "Br 3.64 2.78 2.10", "Br 0.91 -5.36 2.10", "Br 0.91 5.51 2.10", "Si 0.41 0.57 0.00", "Si -1.30 2.28 -0.01", "Si -2.31 -2.15 0.00", "Si -4.01 -0.44 -0.01", "Si 3.13 3.29 0.00", "Si 1.42 5.00 -0.01", "Si 4.14 -3.16 -0.01", "Si 1.42 -5.87 -0.01", "Si -0.51 -1.23 -1.20", "Si 2.21 1.49 -1.20", "Si -3.23 -3.94 -1.20", "Si -3.09 1.36 -1.21", "Si -0.38 4.08 -1.21", "Si 2.34 -4.08 -1.21", "Si 5.06 -1.36 -1.21", "Si -5.81 -1.36 -1.21", "Si 0.91 -2.65 -2.45", "Si 3.63 0.07 -2.45", "Si -4.52 2.79 -2.45", "Si -1.80 -5.37 -2.45", "Si -1.80 0.06 -2.69", "Si 0.92 2.78 -2.69", "Si -4.52 -2.66 -2.69", "Si 2.28 -1.29 -3.84", "Si -0.44 -4.01 -3.84", "Si -0.44 1.42 -4.02", "Si -3.16 -1.30 -4.02", "Si 0.95 0.03 -5.29"]}, "run_times": ["r²SCAN relaxation in VASP (192 atoms): 1,240 s on 32 vCPUs (AMD EPYC).", "single points of a free atom or molecule in VASP, in several spin states (r²SCAN), 2 runs (1 atoms): 32 to 69 s each on 16 vCPUs (AMD EPYC).", "a leg of a r²SCAN trajectory in VASP, 10 runs (193 atoms): 4,011 to 9,323 s each on 32 vCPUs (AMD EPYC, Intel Xeon).", "single points in VASP (r²SCAN, r²SCAN+rVV10, PBEsol, RPBE), 3 runs (191 to 193 atoms): 563 to 1,279 s each on 32 vCPUs (AMD EPYC).", "single points of a free atom or molecule in VASP, in several spin states (r²SCAN, r²SCAN+rVV10, PBEsol, RPBE), 2 runs (1 atoms): 54 to 70 s each on 16 vCPUs (AMD EPYC).", "r²SCAN relaxation in VASP, after an impact (191 atoms): 7,451 s on 32 vCPUs (Intel Xeon).", "single point in VASP (r²SCAN), 2 runs (191 to 192 atoms): 621 to 974 s each on 32 vCPUs (AMD EPYC, Intel Xeon).", "r²SCAN single point in VASP, with Bader's charges by critic2 (192 atoms): 284 s on 32 vCPUs (AMD EPYC)."]}